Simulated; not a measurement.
{"film": "amorphous In–Ga–Zn oxide (In:Ga:Zn = 4:2:3)", "defect": "an oxygen vacancy", "series": "Oxygen vacancies in amorphous In–Ga–Zn oxide (In:Ga:Zn = 4:2:3), from site to site", "method": "Plane-wave PAW DFT in our DFT code, at the one k-point (¼, ¼, ¼) and at the film's own fixed lattice. r²SCAN found the structures, with the middle of a smooth cutoff at 330 eV in the searches and then at 540 eV. HSE06, DD-PBE0 and HISS are single points at those structures, at 510 eV. DD-PBE0 has 1/ε∞ = 0.267 of exact exchange, by the film's calculated ε∞, and HISS is a double range-separated hybrid. An even number of electrons was relaxed without spin, and then tested for a lower magnetic state in r²SCAN, but in the hybrids only at saddles with a narrow gap. \"HSE06, relaxed\" is no single point, but has each structure converged again in HSE06. At each charge DFT relaxed starting structures about the site, and for a full shell that stayed there a learned potential proposed more. The lowest form at the site was taken, which needn't be the lowest in the cell. Where hops were searched, it then settled, step by step, into any lower minimum that it reaches with its electrons kept, either over less than 0.2 eV or, if that minimum is no hop away, by a way no higher than its lowest hop. Values are for the settled form unless they say otherwise. A vacancy lies at that O site of the perfect film which is left over when all O are matched to those by the least movement, so it can move while trapped electrons stay on some of the same metals. An ionised one often settles at another site, and its main level then includes that move. Annealing, which wasn't done, would let an ionised one find lower sites and the glass close up further about it, and so raise its levels. A hop moves an O or H by over 1.5 Å to another site, or changes what an H is bonded to. It keeps any trapped electrons at every minimum and saddle on its way, and in r²SCAN has a barrier back of at least 0.15 eV. Its barrier is r²SCAN's highest saddle over the start, with no zero-point energy or correction for images. Where it has several, those within 0.1 eV of that one were tested too, and some lower ones, as where its prefactor is large. Its rate adds the waiting time over any of them that lengthens the wait by a quarter or more in some method. An untested one may still be the slowest. A rate is along that one way, and counts no time in any minimum but the start. A hop's end may fall further. A single hop may be undone, so these aren't the activation energies of diffusion. Climbing-image nudged elastic bands (NEBs) ran towards the likeliest neighbouring minima. A saddle was sought at each hump, and any that converged was relaxed down both sides, until saddles, or NEBs with no hump, joined the two ends, or a few rounds had run. The lowest hops found are given, with each sort of end in turn. Rates are from harmonic transition-state theory with quantum modes and no thermal expansion, times Skodje and Truhlar's tunnelling factor for a parabolic barrier. A prefactor is one saddle's rate divided by exp(−barrier/kT), so it includes the zero-point energy, which the barrier leaves out. Every method's rate has r²SCAN's prefactor, in which any other mode within 15 cm⁻¹ of zero counts as 15. The modes are the whole cell's, at the lower cutoff. Structures and charges are r²SCAN's. In, Ga and Zn count as bonded to O within 2.65, 2.35 and 2.5 Å, and to H within 2.45, 2.2 and 2.25. A bond to O is broken or made if it passes that by 0.15 Å on both sides. Coordinates are in Å from the O, the vacant site, the H or the middle of two H.", "film's_making": "The film is modelled by 6 cubic, periodic and stoichiometric cells of 168 atoms, with no surface and no hydrogen of their own. A learned potential cooled each from a melt, at 10 K/ps from 1,900 to 700 K, at no pressure. 2 more of this film's cells were dropped for beginning to crystallise. r²SCAN relaxed the cells to zero pressure, though a cube keeps a shear stress of about 1 GPa, and aged them: it put a vacancy (neutral, and +2) or a proton at each O, or a hydride beside each metal atom, relaxed, undid that and relaxed again, and kept any form that was over 0.04 eV lower with no O–O or metal–metal bond. A wider search can still find lower ones. A sputtered or ALD film isn't made so, and its structure may differ.", "known_errors": "At 34 sites r²SCAN's search was repeated with twice the effort and another seed. Of their 50 lowest barriers, 37 stayed within 0.05 eV. The rest moved by a median of 24%, and three several-fold, mostly as the defect began in another form. At the full cutoff and with opposite finite differences, 12 hops' r²SCAN prefactors moved by 0.08 of a decade (root mean square; 20%), but the harmonic approximation itself wasn't tested. Converged again in cells eight times as large, in r²SCAN at the lower cutoff, 61 barriers moved by 0.10 eV (root mean square; 12% of their mean), and most where the defect rearranges the film widely. Nine more had saddles whose filled level lay over r²SCAN's conduction edge or within 0.3 eV of it, and at least four of those ionised. Even with their electrons kept at the defect, the nine fell by 25% on average (17% in HSE06 at those structures), and two by over 75%. At the same structures, 31 r²SCAN barriers differed in VASP by 0.05 eV (root mean square; 6%). Against the RPA at the same structures, 36 barriers of defects with H were on average 12% lower in r²SCAN, and 7 to 8% in HSE06 and DD-PBE0, while HISS's scattered by 12%. For 24 of bare vacancies, the root mean square difference was 5% in HSE06 and DD-PBE0, 10% in r²SCAN and 14% in HISS. ", "lab_check": "We found no measured barrier or rate that is known to be this defect's, so these values are unchecked. Models of films' anneals and transistors' drift that were built on like calculations have missed their tests against measurements.", "cell": {"atoms": "In32 Ga16 Zn24 O96", "side_Å": 12.93, "film's_density_g/cm³": 6.04}, "site": "cell 2, site 73 (In2Zn2), an O that was chosen at random, apart from its cell's others", "charges": [{"charge": "+2", "start": {"vacant_O_site_in_the_perfect_film": {"its_metals_(and_how_many_O_each_has)": "Zn at 2.09 Å (5 O), In at 2.10 Å (5 O), Zn at 2.13 Å (4 O), In at 2.14 Å (6 O)", "Bader_charge_e": -1.27, "electron's_potential_energy_over_the_mean_at_O_eV": -0.23}}, "search": "13 relaxations at neighbouring places, 24 NEBs and 25 saddles", "hops": [{"hop": "the vacancy moves", "saddles_on_the_way": 1, "film's_change": {"furthest_move": "O by 1.98 Å", "move_over_0.5_Å": "3 O and 2 Zn", "bonds_broken": "2 In–O, 1 Ga–O and 2 Zn–O", "bonds_made": "1 In–O, 1 Ga–O and 2 Zn–O"}, "saddle": {"its_unstable_mode_moves_most": "O", "moving_O's_metals": "Zn at 1.92 Å (5 O), In at 2.07 Å (4 O), In at 2.59 Å (6 O)", "atoms_within_3.5_Å_of_the_moving_O_xyz": "O 0.00 0.00 0.00; Zn 0.39 -1.78 0.62; In -0.12 1.93 0.73; In -2.57 0.25 -0.23; O 0.65 2.32 -1.22; In 2.23 0.87 -1.47; Zn -0.50 1.33 -2.53; O 0.53 -1.24 2.59; O -2.06 2.27 0.19; O -1.24 -2.85 0.12; O 1.34 -2.36 -1.57; O -2.18 0.32 -2.31; O 1.05 0.28 -3.04; O -2.45 -0.76 1.99", "imaginary_wavenumber_cm⁻¹": 165}, "end": {"metals_about_the_emptied_site": "In2Zn"}, "end_over_the_start_eV": {"r²SCAN": -0.61, "HSE06": -0.55, "DD-PBE0": -0.54, "HISS": -0.52, "HSE06, relaxed": -0.53}, "barrier_eV": {"r²SCAN": 0.38, "HSE06": 0.45, "DD-PBE0": 0.45, "HISS": 0.46, "HSE06, relaxed": 0.46}, "barrier's_range_across_methods": {"eV": 0.08, "percent_of_their_mean": 18}, "zero-point_change_eV": -0.01, "rates": {"100 °C": {"prefactor_THz": 6.9, "log10_of_the_rate_per_second": {"r²SCAN": 7.6, "HSE06": 6.8, "DD-PBE0": 6.8, "HISS": 6.6, "HSE06, relaxed": 6.6}, "range_in_decades": 1.1}, "250 °C": {"prefactor_THz": 6.9, "log10_of_the_rate_per_second": {"r²SCAN": 9.1, "HSE06": 8.5, "DD-PBE0": 8.5, "HISS": 8.4, "HSE06, relaxed": 8.4}, "range_in_decades": 0.8}, "400 °C": {"prefactor_THz": 7.0, "log10_of_the_rate_per_second": {"r²SCAN": 10.0, "HSE06": 9.5, "DD-PBE0": 9.5, "HISS": 9.4, "HSE06, relaxed": 9.4}, "range_in_decades": 0.6}}}, {"hop": "the vacancy moves", "saddles_on_the_way": 1, "film's_change": {"furthest_move": "O by 2.50 Å", "move_over_0.5_Å": "3 O, 1 In, 2 Zn and 1 Ga", "bonds_broken": "3 In–O, 2 Ga–O and 2 Zn–O", "bonds_made": "2 In–O, 2 Ga–O and 1 Zn–O"}, "saddle": {"its_unstable_mode_moves_most": "O", "moving_O's_metals": "Zn at 1.86 Å (3 O), Zn at 1.90 Å (4 O), Zn at 2.26 Å (4 O)", "atoms_within_3.5_Å_of_the_moving_O_xyz": "O 0.00 0.00 0.00; Zn 0.37 1.31 1.27; Zn -1.36 0.00 -1.33; Zn -0.86 -1.28 1.64; In 2.61 -0.10 -0.54; O 2.24 0.68 1.29; O -0.25 -2.77 -1.03; O 0.87 -2.01 2.07; In 1.44 -2.76 0.27; O -2.06 0.04 2.42; O -2.35 1.66 -1.44; O -0.45 -0.84 -3.11; O 2.18 -1.82 -1.60; O -2.87 -1.27 -1.43", "imaginary_wavenumber_cm⁻¹": 77}, "end": {"metals_about_the_emptied_site": "GaZn3"}, "end_over_the_start_eV": {"r²SCAN": -0.7, "HSE06": -0.69, "DD-PBE0": -0.68, "HISS": -0.65, "HSE06, relaxed": -0.68}, "barrier_eV": {"r²SCAN": 0.5, "HSE06": 0.53, "DD-PBE0": 0.53, "HISS": 0.54, "HSE06, relaxed": 0.53}, "barrier's_range_across_methods": {"eV": 0.04, "percent_of_their_mean": 7}, "zero-point_change_eV": 0.02, "rates": {"100 °C": {"prefactor_THz": 0.58, "log10_of_the_rate_per_second": {"r²SCAN": 5.0, "HSE06": 4.7, "DD-PBE0": 4.6, "HISS": 4.5, "HSE06, relaxed": 4.6}, "range_in_decades": 0.5}, "250 °C": {"prefactor_THz": 0.66, "log10_of_the_rate_per_second": {"r²SCAN": 7.0, "HSE06": 6.8, "DD-PBE0": 6.7, "HISS": 6.6, "HSE06, relaxed": 6.7}, "range_in_decades": 0.4}, "400 °C": {"prefactor_THz": 0.7, "log10_of_the_rate_per_second": {"r²SCAN": 8.1, "HSE06": 7.9, "DD-PBE0": 7.9, "HISS": 7.8, "HSE06, relaxed": 7.8}, "range_in_decades": 0.3}}}, {"hop": "the vacancy moves", "saddles_on_the_way": 2, "at_the_highest": "a rearrangement on the way", "film's_change": {"furthest_move": "O by 2.60 Å", "move_over_0.5_Å": "3 O, 2 Zn and 1 In", "bonds_broken": "1 In–O, 2 Ga–O and 3 Zn–O", "bonds_made": "1 In–O, 1 Ga–O and 2 Zn–O"}, "saddle": {"its_unstable_mode_moves_most": "O", "moving_O's_metals": "Zn at 1.93 Å (4 O), In at 2.05 Å (5 O)", "atoms_within_3.5_Å_of_the_moving_O_xyz": "O 0.00 0.00 0.00; Zn 0.27 -1.45 1.24; In -1.90 0.47 -0.60; O 2.14 0.70 -1.56; Zn -1.01 0.82 2.42; In 0.59 -0.35 -2.67; Ga 2.50 1.33 0.18; O -1.12 0.96 -2.56; O 0.09 -0.58 2.97; O -2.29 -1.36 -1.53; O 1.59 2.00 1.75; O -1.34 -2.67 1.01; O -2.70 0.04 1.69; O 2.08 -2.27 1.25", "imaginary_wavenumber_cm⁻¹": 143}, "end": {"metals_about_the_emptied_site": "InZn2"}, "end_over_the_start_eV": {"r²SCAN": 0.56, "HSE06": 0.65, "DD-PBE0": 0.65, "HISS": 0.72, "HSE06, relaxed": 0.64}, "barrier_eV": {"r²SCAN": 0.78, "HSE06": 0.9, "DD-PBE0": 0.92, "HISS": 1.05, "HSE06, relaxed": 0.9}, "barrier's_range_across_methods": {"eV": 0.27, "percent_of_their_mean": 30}, "zero-point_change_eV": -0.03, "rates": {"100 °C": {"prefactor_THz": 13.0, "log10_of_the_rate_per_second": {"r²SCAN": 2.6, "HSE06": 0.9, "DD-PBE0": 0.7, "HISS": -1.1, "HSE06, relaxed": 1.0}, "range_in_decades": 3.7}, "250 °C": {"prefactor_THz": 11.0, "log10_of_the_rate_per_second": {"r²SCAN": 5.6, "HSE06": 4.4, "DD-PBE0": 4.2, "HISS": 3.0, "HSE06, relaxed": 4.4}, "range_in_decades": 2.6}, "400 °C": {"prefactor_THz": 11.0, "log10_of_the_rate_per_second": {"r²SCAN": 7.2, "HSE06": 6.3, "DD-PBE0": 6.2, "HISS": 5.2, "HSE06, relaxed": 6.3}, "range_in_decades": 2.0}}}]}, {"charge": "0", "start": {"vacant_O_site_in_the_perfect_film": {"its_metals_(and_how_many_O_each_has)": "Zn at 2.09 Å (5 O), In at 2.10 Å (5 O), Zn at 2.13 Å (4 O), In at 2.14 Å (6 O)", "Bader_charge_e": -1.27, "electron's_potential_energy_over_the_mean_at_O_eV": -0.23}, "trapped_electrons": {"of_the_highest_filled_level": "In with 3 O has 22% (and gains 0.68 e), In with 5 O has 13% (and gains 0.41 e)", "closest_of_those_metals": "In–In at 2.84 Å, against 3.25 in the perfect film"}}, "search": "14 relaxations at neighbouring places, 21 NEBs and 22 saddles", "ionising": "It can give electrons to the conduction band. In r²SCAN the lowest such way found has its top 0.48 eV over the start. That is only an upper bound, and has no rate, since the band lies well over its true edge at this k-point. That way is lower than any hop that was found at this charge, so in r²SCAN it would probably ionise first.", "hops": [{"hop": "the vacancy moves", "saddles_on_the_way": 2, "film's_change": {"furthest_move": "O by 3.96 Å", "move_over_0.5_Å": "3 O and 1 Zn", "bonds_broken": "1 In–O, 1 Ga–O and 3 Zn–O", "bonds_made": "2 In–O and 2 Zn–O"}, "saddle": {"its_unstable_mode_moves_most": "O", "moving_O's_metals": "Zn at 1.95 Å (4 O), In at 2.13 Å (5 O), In at 2.21 Å (6 O)", "atoms_within_3.5_Å_of_the_moving_O_xyz": "O 0.00 0.00 0.00; Zn 0.32 -1.04 1.62; In -1.88 0.97 -0.22; In 0.53 0.06 -2.14; O 2.18 1.20 -1.17; O -2.45 -0.85 -1.07; O -1.16 1.46 -2.17; O -1.28 -2.28 1.37; Zn -1.49 -2.48 -0.61; In 2.19 -2.06 -0.57; O 2.09 -1.93 1.57; O 0.02 -0.09 3.26; Ga 2.64 1.86 0.52; Zn -1.13 1.32 2.91", "imaginary_wavenumber_cm⁻¹": 130}, "end": {"trapped_electrons": {"of_the_highest_filled_level": "In with 3 O has 27% (and gains 0.81 e), Zn with 3 O has 15% (and gains 0.26 e)", "closest_of_those_metals": "In–Zn at 2.70 Å, against 3.18 in the perfect film"}, "metals_about_the_emptied_site": "InZn2"}, "end_over_the_start_eV": {"r²SCAN": -0.66, "HSE06": -0.64, "DD-PBE0": -0.66, "HISS": -0.78, "HSE06, relaxed": -0.63}, "barrier_eV": {"r²SCAN": 1.39, "HSE06": 1.7, "DD-PBE0": 1.82, "HISS": 2.14, "HSE06, relaxed": 1.68}, "barrier's_range_across_methods": {"eV": 0.75, "percent_of_their_mean": 43}, "zero-point_change_eV": -0.05, "rates": {"100 °C": {"prefactor_THz": 110.0, "log10_of_the_rate_per_second": {"DD-PBE0": -10.6}}, "250 °C": {"prefactor_THz": 94.0, "log10_of_the_rate_per_second": {"DD-PBE0": -3.6}}, "400 °C": {"prefactor_THz": 88.0, "log10_of_the_rate_per_second": {"DD-PBE0": 0.3}}}, "notes": ["At the saddle, in r²SCAN, HSE06, HISS and relaxed HSE06, the highest filled level lies over the conduction edge or within 0.3 eV of it, so in a larger cell the band may take its electrons."]}]}], "note_on_the_runs": "A run of rough relaxations has up to four, with the time of all and the steps of the longest.", "run_times": ["rough r²SCAN relaxations of a search, in our DFT code, 8 runs (167 atoms): 107 to 554 s each on 8 vCPUs (AMD EPYC).", "rough r²SCAN bands, with their saddles and descents, in our DFT code, 45 runs (167 atoms): 102 to 1,678 s each on 8 vCPUs (AMD EPYC, Intel Xeon).", "r²SCAN saddle search and single point, in our DFT code, 5 runs (167 atoms): 279 to 465 s each on 8 vCPUs (AMD EPYC).", "single points in HSE06, DD-PBE0, HISS, with the search for lower states, in our DFT code, 8 runs (167 atoms): 36 to 119 s each on one H200.", "HSE06 saddle search and single point, in our DFT code, 4 runs (167 atoms): 26 to 39 s each on one H200.", "r²SCAN relaxation and single point, in our DFT code, 4 runs (167 atoms): 185 to 270 s each on 8 vCPUs (AMD EPYC).", "HSE06 relaxation and single point, in our DFT code, 4 runs (167 atoms): 20 to 28 s each on one H200.", "the whole cell's rough r²SCAN force constants, by finite differences, in our DFT code, 6 runs (167 atoms): 165 to 212 s each on one H200."]}